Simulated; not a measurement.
{"material": "P6₃/mmc V₂AlC(0001) on Pnma SrTa₂O₆(100)", "family": "metals on semiconductors and insulators", "design": {"substrate": "SrTa2O6", "film": "V2AlC", "fit": 1}, "method": "One abrupt interface between two stoichiometric slabs in vacuum, at 0 K, with the film strained to the substrate. Indices are on the axes of each space group's standard setting. Each crystal was relaxed beforehand in r²SCAN+rVV10 in VASP. The learned potential PET-MAD ranked its faces and endings, and with D3 chose the arrangement, and but for magnetic metals and some other magnets set the film's thinning and inner displacements and each slab's far face, which DFT holds as they are. r²SCAN+rVV10 in our DFT code (PAW, 480 eV, dipole correction) relaxed up to 6 Å on each side of the interface, and the same atoms of each slab alone, for up to three pairs of endings. The values are those of the pair with the highest work of separation less the cost of its two cuts, which is the potential's less what the bare slabs gain in DFT. Band edges are those of the unstrained bulk crystals in HSE06, plus any spin–orbit shift from r²SCAN in VASP, lined up by the atoms' potentials in each slab's middle, and followed to the interface along any field there.", "check_against_measurements": {"summary": "The barriers were compared with published measurements on 249 pairs, whatever face was measured and with a pair's two barriers related by its measured gap, and were 0.45 eV off for electrons and 0.53 for holes (root mean square), with the largest misses on wide gaps. Their differences between two substrates under one metal beat predicting none, though for electrons only narrowly without the gaps of over 5 eV, but those between two metals on one substrate didn't: they were 0.44 eV off against 0.38, though 70% of those measured at 0.2 eV or more had the right sign. The works were compared with those of 62 pairs, mostly from liquid drops on ceramics or glass and then raised by 28% (the median by which the solid metals' calculated surface energies exceed their liquids' measured surface tensions), and were 0.76 J/m² too high on average, most of all on nitrides, SiC and diamond, and their differences were worse than predicting none (1.04 against 0.54 J/m²). The dipole is unchecked. Where two metals' barriers were calculated to differ by 0.65 eV or more, the measured difference was typically a third of that, so a ranking of metals is the calculation's, and may not hold in real contacts. The 25 electron barriers that were calculated at 0.6 eV or less, with 1.5 eV or more for holes, were 0.5 eV too low on average. About a fifth of the library was added after this comparison: most of its magnets, ordered alloys and semimetals, every crystal of over 24 atoms, and those with Pr, Nd or a noble gas. Eleven electron barriers with those metals, seven of them Cr's, were then 0.77 eV off, or 0.43 without Cr on BN, which was 2.2 eV too low. Three more were stopped unfinished.", "properties": {"electron barrier": {"bar": "missed, with an error in a change of substrate of 0.63 eV, against a bar of 0.40 and 1.31 for predicting no change", "least_change_taken_as_resolved": "0.65 eV"}, "hole barrier": {"bar": "missed, with an error in a change of substrate of 0.80 eV, against a bar of 0.40 and 1.71 for predicting no change", "least_change_taken_as_resolved": "0.8 eV"}}, "failed": {"a barrier's change between two metals on one substrate": "an error of 0.44 eV, against a bar of 0.40 and 0.38 for predicting no change", "work of separation": "an error in a change of 1.04 J/m², against a bar of 0.45 and 0.54 for predicting no change"}}, "known_limit": "Against measurements of liquid metals on crystals with a gap, this method's works of separation did worse than predicting no change. They are those of ideal, clean faces, and can be many times the measured ones, above all on diamond, SiC and nitrides.", "warnings": ["Only those faces of SrTa₂O₆ that have small cells were tried, so it may have one of lower energy.", "Nothing tests how far the two crystals would react in time, or whether this interface could be grown. Other faces, endings or oxygen contents can give very different values."], "caution": "Some of these results are doubtful; see the notes after them.", "substrate": {"formula": "SrTa2O6", "space_group": "Pnma", "lattice_lengths_A": [11.004, 7.622, 5.608], "face": "(100)", "cells_in_the_ending": 1, "outer_planes_before_relaxing": "SrO₂, Ta₂O₂ at 1.3 Å, O₂ at 2.1 Å, O₂ at 2.9 Å", "on_the_relaxed_bare_face": "each element's outermost atom lies at a depth of 0.0 Å for O, 0.4 Å for Sr and 1.6 Å for Ta", "hse06_gap_eV": 4.8, "r2scan_rvv10_gap_without_spin_orbit_coupling_eV": 3.81, "spin_orbit_coupling_included": true, "bare_ionisation_energy_eV": 7.82, "bare_electron_affinity_eV": 3.02}, "film": {"formula": "V2AlC", "space_group": "P6_3/mmc", "lattice_lengths_A": [2.88, 2.88, 13.097], "face": "(0001)", "cells_in_the_ending": 1, "outer_planes_before_relaxing": "V, C at 1.1 Å, V at 2.3 Å", "on_the_relaxed_bare_face": "each element's outermost atom lies at a depth of 0.0 Å for V, 1.1 Å for C and 4.4 Å for Al", "note": "The lattice lengths are the unstrained crystal's, and the bare levels the strained film's.", "bare_work_function_eV": 4.91}, "fit": "12 cells of V₂AlC(0001) on 2 of SrTa₂O₆(100), with [11-20] along [001], in 85.5 Å² and 240 atoms; the film is strained by +1.9% and −2.6% in the plane and +0.3% along its normal", "values": {"electron_barrier_eV": 0.58, "hole_barrier_eV": 4.22, "work_of_separation_J_per_m2": 1.9, "shortest_distance_across_A": 1.92, "interface_dipole_eV": 1.31}, "standard_errors": {}, "definitions": {"electron_barrier_eV": "The substrate's conduction edge less the Fermi level.", "hole_barrier_eV": "The Fermi level less the substrate's valence edge.", "work_of_separation_J_per_m2": "The energy to part the interface into two relaxed slabs, with the film still strained.", "shortest_distance_across_A": "The shortest distance between an atom of the substrate and one of the film.", "interface_dipole_eV": "How far joining raises the film's levels against the substrate's, from where a common vacuum level puts them."}, "search": ["the learned potential PET-MAD, with D3's dispersion, relaxed 32 placings of 2 pairs of endings, and has a work of separation of 2.42 J/m² for this one", "SrTa₂O₆ ends, before relaxing and in one cell of its face, in SrO₂, Ta₂O₂ at 1.3 Å, O₂ at 2.1 Å, O₂ at 2.9 Å", "V₂AlC ends, before relaxing and in one cell of its face, in V, C at 1.1 Å, V at 2.3 Å"], "other_endings": ["in the same DFT with V₂AlC ending in Al, V at 2.1 Å, which ranks 0.84 J/m² behind: electron barrier 0.14 eV, hole barrier 4.66 eV, dipole +1.13 eV and work of separation 1.01 J/m², with a bare work function of 4.29 eV for V₂AlC and Al–O nearest across (its joined cell's furthest atom, of O, moved 0.65 Å; less sure, for charge in r²SCAN's own bands)"], "bonding": "shortest distance across 1.92 Å (V–O, the film's atom first); contacts within 1.17 times their covalent radii and 0.7 Å of both atoms' shortest: V–O 17.5 per nm² at 1.92–2.42 Å, V–Ta 3.5 per nm² at 2.72–2.83 Å, V–Sr 1.2 per nm² at 3.33 Å", "structure": {"cell_A": [[5.608, 0.0, 0.0], [0.0, 15.244, 0.0], [0.0, 0.0, 48.0]], "symbols": "O O Sr O Ta Ta O O O O O O Ta Ta O Sr O O O O Sr O Ta Ta O O O O O O Ta Ta O Sr O O O O Sr O Ta Ta O O O O O O Ta Ta O Sr O O O O Sr O Ta Ta O O O O O O Ta Ta O Sr O O O O Sr O Ta Ta O O O O O O Ta Ta O Sr O O O O Sr O Ta Ta O O O O O O Ta Ta O Sr O O O O Sr O Ta Ta O O O O O O Ta Ta O Sr O O O O Sr O Ta Ta O O O O O O Ta Ta O Sr O O Al V C V Al V C V Al V C V Al V C V Al V C V Al V C V Al V C V Al V C V Al V C V Al V C V Al V C V Al V C V Al V C V Al V C V Al V C V Al V C V Al V C V Al V C V Al V C V Al V C V Al V C V Al V C V Al V C V Al V C V", "substrate_atoms": 144, "positions_from_the_learned_potential_A": [[3.25, 7.79, 6.99], [3.26, 3.65, 7.0], [4.84, 1.91, 7.39], [1.99, 5.72, 8.44], [2.43, 7.59, 8.59], [2.44, 3.85, 8.59], [2.75, 1.91, 8.95], [0.53, 3.45, 8.97], [0.52, 0.36, 8.97], [3.59, 4.26, 10.06], [3.59, 7.18, 10.06], [0.25, 5.72, 10.72], [5.37, 0.01, 10.72], [5.37, 3.79, 10.72], [4.87, 1.91, 10.89], [2.58, 5.72, 11.92], [1.22, 0.27, 12.02], [1.22, 3.55, 12.02], [4.38, 7.36, 12.56], [4.38, 4.08, 12.56], [3.02, 1.91, 12.73], [0.79, 5.72, 13.72], [0.21, 7.59, 13.86], [0.21, 3.84, 13.86], [5.43, 1.91, 13.91], [2.02, 3.43, 14.63], [2.02, 0.38, 14.63], [4.83, 4.19, 15.45], [4.83, 7.24, 15.45], [2.62, 5.72, 16.18], [3.02, 0.03, 16.23], [3.02, 3.78, 16.23], [3.59, 1.91, 16.37], [0.21, 5.72, 17.36], [1.58, 0.26, 17.53], [1.58, 3.55, 17.53], [4.03, 7.36, 18.06], [4.03, 4.08, 18.06], [5.39, 1.91, 18.23], [2.01, 5.72, 19.23], [2.59, 7.59, 19.36], [2.59, 3.84, 19.36], [2.99, 1.91, 19.41], [0.78, 3.43, 20.14], [0.78, 0.38, 20.14], [3.59, 4.19, 20.96], [3.59, 7.24, 20.96], [0.18, 5.72, 21.68], [5.4, 0.03, 21.73], [5.4, 3.78, 21.73], [4.82, 1.91, 21.87], [2.59, 5.72, 22.86], [1.22, 0.26, 23.03], [1.22, 3.55, 23.03], [4.33, 7.36, 23.53], [4.35, 4.1, 23.54], [3.03, 1.9, 23.73], [0.76, 5.71, 24.8], [0.16, 7.6, 24.81], [0.2, 3.79, 24.8], [5.4, 1.93, 24.78], [1.9, 3.46, 25.84], [1.9, 0.45, 25.83], [4.65, 4.03, 26.32], [4.47, 7.25, 26.2], [2.91, 5.57, 27.72], [3.07, 0.02, 27.39], [3.05, 3.66, 27.38], [3.69, 1.91, 27.9], [0.38, 5.77, 27.42], [1.36, 0.21, 28.65], [1.31, 3.67, 28.59], [3.25, 0.17, 6.99], [3.26, 11.27, 7.0], [4.84, 9.53, 7.39], [1.99, 13.34, 8.44], [2.43, 15.21, 8.59], [2.44, 11.47, 8.59], [2.75, 9.53, 8.95], [0.53, 11.08, 8.97], [0.52, 7.98, 8.97], [3.59, 11.88, 10.06], [3.59, 14.81, 10.06], [0.25, 13.34, 10.72], [5.37, 7.63, 10.72], [5.37, 11.42, 10.72], [4.87, 9.53, 10.89], [2.58, 13.34, 11.92], [1.22, 7.89, 12.02], [1.22, 11.17, 12.02], [4.38, 14.98, 12.56], [4.38, 11.7, 12.56], [3.02, 9.53, 12.73], [0.79, 13.34, 13.72], [0.21, 15.21, 13.86], [0.21, 11.46, 13.86], [5.43, 9.53, 13.91], [2.02, 11.05, 14.63], [2.02, 8.01, 14.63], [4.83, 11.82, 15.45], [4.83, 14.86, 15.45], [2.62, 13.34, 16.18], [3.02, 7.65, 16.23], [3.02, 11.4, 16.23], [3.59, 9.53, 16.37], [0.21, 13.34, 17.36], [1.58, 7.89, 17.53], [1.58, 11.17, 17.53], [4.03, 14.98, 18.06], [4.03, 11.7, 18.06], [5.39, 9.53, 18.23], [2.01, 13.34, 19.23], [2.59, 15.21, 19.36], [2.59, 11.46, 19.36], [2.99, 9.53, 19.41], [0.78, 11.05, 20.14], [0.78, 8.01, 20.14], [3.59, 11.82, 20.96], [3.59, 14.86, 20.96], [0.18, 13.34, 21.68], [5.4, 7.65, 21.73], [5.4, 11.4, 21.73], [4.82, 9.53, 21.87], [2.59, 13.34, 22.86], [1.22, 7.89, 23.03], [1.22, 11.17, 23.03], [4.36, 15.0, 23.55], [4.35, 11.67, 23.54], [3.04, 9.58, 23.7], [0.65, 13.36, 24.83], [0.24, 0.04, 24.82], [0.21, 11.41, 24.86], [5.5, 9.48, 24.83], [1.8, 11.18, 25.95], [1.62, 7.76, 26.29], [4.6, 11.54, 26.36], [4.73, 15.13, 26.38], [2.8, 13.41, 27.12], [3.09, 7.67, 27.49], [3.04, 11.44, 27.55], [3.38, 9.51, 27.76], [0.34, 13.3, 27.38], [5.45, 7.92, 28.78], [1.34, 10.77, 28.68], [2.71, 2.92, 41.01], [1.3, 2.06, 38.8], [2.71, 1.21, 37.67], [2.71, 2.9, 36.54], [1.3, 2.03, 34.38], [2.71, 2.88, 32.22], [2.68, 1.23, 31.06], [1.26, 2.08, 29.93], [4.11, 5.46, 41.01], [2.71, 4.6, 38.8], [4.11, 3.75, 37.67], [4.11, 5.44, 36.54], [2.71, 4.57, 34.38], [4.1, 5.43, 32.21], [4.08, 3.75, 31.06], [2.66, 4.61, 29.89], [5.51, 2.92, 41.01], [4.11, 2.06, 38.8], [5.51, 1.21, 37.67], [5.51, 2.9, 36.54], [4.11, 2.03, 34.38], [5.49, 2.87, 32.23], [5.49, 1.23, 31.06], [4.06, 2.07, 29.9], [1.3, 5.46, 41.01], [5.51, 4.6, 38.8], [1.3, 3.75, 37.67], [1.3, 5.44, 36.54], [5.51, 4.57, 34.38], [1.33, 5.45, 32.23], [1.32, 3.74, 31.18], [5.58, 4.46, 30.04], [2.71, 8.0, 41.01], [1.3, 7.14, 38.8], [2.71, 6.29, 37.67], [2.71, 7.98, 36.54], [1.3, 7.11, 34.38], [2.72, 8.0, 32.21], [2.71, 6.3, 31.08], [1.28, 7.22, 30.02], [4.11, 10.54, 41.01], [2.71, 9.68, 38.8], [4.11, 8.83, 37.67], [4.11, 10.52, 36.54], [2.71, 9.65, 34.38], [4.13, 10.48, 32.21], [4.13, 8.85, 31.08], [2.74, 9.74, 29.85], [5.51, 8.0, 41.01], [4.11, 7.14, 38.8], [5.51, 6.29, 37.67], [5.51, 7.98, 36.54], [4.11, 7.11, 34.38], [5.52, 7.98, 32.25], [5.54, 6.24, 31.1], [4.17, 7.21, 30.07], [1.3, 10.54, 41.01], [5.51, 9.68, 38.8], [1.3, 8.83, 37.67], [1.3, 10.52, 36.54], [5.51, 9.65, 34.38], [1.3, 10.49, 32.26], [1.33, 8.87, 31.08], [5.59, 9.67, 29.9], [2.71, 13.08, 41.01], [1.3, 12.22, 38.8], [2.71, 11.37, 37.67], [2.71, 13.06, 36.54], [1.3, 12.19, 34.38], [2.7, 13.09, 32.28], [2.73, 11.36, 31.17], [1.34, 12.13, 30.08], [4.11, 0.38, 41.01], [2.71, 14.76, 38.8], [4.11, 13.91, 37.67], [4.11, 0.36, 36.54], [2.71, 14.73, 34.38], [4.1, 0.38, 32.22], [4.1, 13.94, 31.13], [2.64, 14.78, 30.04], [5.51, 13.08, 41.01], [4.11, 12.22, 38.8], [5.51, 11.37, 37.67], [5.51, 13.06, 36.54], [4.11, 12.19, 34.38], [5.5, 13.07, 32.26], [5.51, 11.36, 31.14], [4.1, 12.26, 30.09], [1.3, 0.38, 41.01], [5.51, 14.76, 38.8], [1.3, 13.91, 37.67], [1.3, 0.36, 36.54], [5.51, 14.73, 34.38], [1.29, 0.38, 32.26], [1.28, 13.91, 31.15], [5.54, 14.8, 30.01]], "relaxed_positions_A": [[3.25, 7.79, 6.99], [3.26, 3.65, 7.0], [4.84, 1.91, 7.39], [1.99, 5.72, 8.44], [2.43, 7.59, 8.59], [2.44, 3.85, 8.59], [2.75, 1.91, 8.95], [0.53, 3.45, 8.97], [0.52, 0.36, 8.97], [3.59, 4.26, 10.06], [3.59, 7.18, 10.06], [0.25, 5.72, 10.72], [5.37, 0.01, 10.72], [5.37, 3.79, 10.72], [4.87, 1.91, 10.89], [2.58, 5.72, 11.92], [1.22, 0.27, 12.02], [1.22, 3.55, 12.02], [4.38, 7.36, 12.56], [4.38, 4.08, 12.56], [3.02, 1.91, 12.73], [0.79, 5.72, 13.72], [0.21, 7.59, 13.86], [0.21, 3.84, 13.86], [5.43, 1.91, 13.91], [2.02, 3.43, 14.63], [2.02, 0.38, 14.63], [4.83, 4.19, 15.45], [4.83, 7.24, 15.45], [2.62, 5.72, 16.18], [3.02, 0.03, 16.23], [3.02, 3.78, 16.23], [3.59, 1.91, 16.37], [0.21, 5.72, 17.36], [1.58, 0.26, 17.53], [1.58, 3.55, 17.53], [4.03, 7.36, 18.06], [4.03, 4.08, 18.06], [5.39, 1.91, 18.23], [2.01, 5.72, 19.23], [2.59, 7.59, 19.36], [2.59, 3.84, 19.36], [2.99, 1.91, 19.41], [0.78, 3.43, 20.14], [0.78, 0.38, 20.14], [3.59, 4.19, 20.96], [3.59, 7.24, 20.96], [0.18, 5.72, 21.68], [5.4, 0.03, 21.73], [5.4, 3.78, 21.73], [4.82, 1.91, 21.87], [2.59, 5.72, 22.86], [1.22, 0.26, 23.03], [1.22, 3.55, 23.03], [4.37, 7.35, 23.5], [4.36, 4.09, 23.53], [3.02, 1.92, 23.71], [0.78, 5.69, 24.78], [0.21, 7.62, 24.83], [0.21, 3.8, 24.82], [5.36, 1.93, 24.79], [1.91, 3.44, 25.84], [1.93, 0.53, 25.72], [4.7, 4.03, 26.37], [4.49, 7.21, 26.15], [2.95, 5.6, 27.7], [2.98, 0.07, 27.29], [3.07, 3.71, 27.38], [3.6, 1.9, 27.91], [0.44, 5.83, 27.4], [1.4, 0.21, 28.59], [1.34, 3.75, 28.61], [3.25, 0.17, 6.99], [3.26, 11.27, 7.0], [4.84, 9.53, 7.39], [1.99, 13.34, 8.44], [2.43, 15.21, 8.59], [2.44, 11.47, 8.59], [2.75, 9.53, 8.95], [0.53, 11.08, 8.97], [0.52, 7.98, 8.97], [3.59, 11.88, 10.06], [3.59, 14.81, 10.06], [0.25, 13.34, 10.72], [5.37, 7.63, 10.72], [5.37, 11.42, 10.72], [4.87, 9.53, 10.89], [2.58, 13.34, 11.92], [1.22, 7.89, 12.02], [1.22, 11.17, 12.02], [4.38, 14.98, 12.56], [4.38, 11.7, 12.56], [3.02, 9.53, 12.73], [0.79, 13.34, 13.72], [0.21, 15.21, 13.86], [0.21, 11.46, 13.86], [5.43, 9.53, 13.91], [2.02, 11.05, 14.63], [2.02, 8.01, 14.63], [4.83, 11.82, 15.45], [4.83, 14.86, 15.45], [2.62, 13.34, 16.18], [3.02, 7.65, 16.23], [3.02, 11.4, 16.23], [3.59, 9.53, 16.37], [0.21, 13.34, 17.36], [1.58, 7.89, 17.53], [1.58, 11.17, 17.53], [4.03, 14.98, 18.06], [4.03, 11.7, 18.06], [5.39, 9.53, 18.23], [2.01, 13.34, 19.23], [2.59, 15.21, 19.36], [2.59, 11.46, 19.36], [2.99, 9.53, 19.41], [0.78, 11.05, 20.14], [0.78, 8.01, 20.14], [3.59, 11.82, 20.96], [3.59, 14.86, 20.96], [0.18, 13.34, 21.68], [5.4, 7.65, 21.73], [5.4, 11.4, 21.73], [4.82, 9.53, 21.87], [2.59, 13.34, 22.86], [1.22, 7.89, 23.03], [1.22, 11.17, 23.03], [4.36, 15.0, 23.53], [4.37, 11.69, 23.51], [3.04, 9.59, 23.79], [0.65, 13.38, 24.87], [0.19, 0.03, 24.82], [0.21, 11.4, 24.9], [5.43, 9.49, 24.84], [1.85, 11.13, 25.82], [1.7, 7.78, 26.2], [4.6, 11.57, 26.37], [4.71, 15.13, 26.4], [2.69, 13.44, 27.09], [3.19, 7.72, 27.52], [3.03, 11.51, 27.65], [3.28, 9.57, 27.8], [0.26, 13.29, 27.45], [5.23, 7.88, 28.65], [1.29, 10.92, 28.66], [2.71, 2.95, 41.03], [1.31, 2.09, 38.83], [2.71, 1.24, 37.7], [2.71, 2.93, 36.56], [1.31, 2.06, 34.41], [2.73, 2.91, 32.24], [2.71, 1.26, 31.05], [1.27, 2.18, 29.99], [4.11, 5.49, 41.03], [2.71, 4.63, 38.83], [4.11, 3.78, 37.7], [4.11, 5.47, 36.56], [2.71, 4.6, 34.41], [4.09, 5.47, 32.24], [4.1, 3.78, 31.1], [2.71, 4.66, 29.91], [5.51, 2.95, 41.03], [4.11, 2.09, 38.83], [5.51, 1.24, 37.7], [5.51, 2.93, 36.56], [4.11, 2.06, 34.41], [5.5, 2.91, 32.26], [5.5, 1.28, 31.06], [4.08, 2.14, 29.9], [1.31, 5.49, 41.03], [5.51, 4.63, 38.83], [1.31, 3.78, 37.7], [1.31, 5.47, 36.56], [5.51, 4.6, 34.41], [1.32, 5.49, 32.26], [1.34, 3.79, 31.21], [5.59, 4.53, 30.08], [2.71, 8.03, 41.03], [1.31, 7.17, 38.83], [2.71, 6.32, 37.7], [2.71, 8.01, 36.56], [1.31, 7.14, 34.41], [2.7, 8.04, 32.22], [2.69, 6.34, 31.1], [1.26, 7.24, 30.03], [4.11, 10.57, 41.03], [2.71, 9.71, 38.83], [4.11, 8.86, 37.7], [4.11, 10.55, 36.56], [2.71, 9.68, 34.41], [4.12, 10.52, 32.24], [4.12, 8.9, 31.08], [2.71, 9.8, 29.87], [5.51, 8.03, 41.03], [4.11, 7.17, 38.83], [5.51, 6.32, 37.7], [5.51, 8.01, 36.56], [4.11, 7.14, 34.41], [5.51, 8.02, 32.24], [5.53, 6.28, 31.13], [4.15, 7.21, 30.09], [1.31, 10.57, 41.03], [5.51, 9.71, 38.83], [1.31, 8.86, 37.7], [1.31, 10.55, 36.56], [5.51, 9.68, 34.41], [1.3, 10.54, 32.27], [1.31, 8.9, 31.08], [5.58, 9.75, 29.92], [2.71, 13.11, 41.03], [1.31, 12.25, 38.83], [2.71, 11.4, 37.7], [2.71, 13.09, 36.56], [1.31, 12.22, 34.41], [2.73, 13.13, 32.29], [2.73, 11.39, 31.19], [1.33, 12.2, 30.13], [4.11, 0.41, 41.03], [2.71, 14.79, 38.83], [4.11, 13.94, 37.7], [4.11, 0.39, 36.56], [2.71, 14.76, 34.41], [4.11, 0.42, 32.21], [4.13, 13.98, 31.14], [2.67, 14.77, 30.05], [5.51, 13.11, 41.03], [4.11, 12.25, 38.83], [5.51, 11.4, 37.7], [5.51, 13.09, 36.56], [4.11, 12.22, 34.41], [5.51, 13.1, 32.28], [5.49, 11.4, 31.16], [4.08, 12.29, 30.08], [1.31, 0.41, 41.03], [5.51, 14.79, 38.83], [1.31, 13.94, 37.7], [1.31, 0.39, 36.56], [5.51, 14.76, 34.41], [1.31, 0.41, 32.26], [1.3, 13.95, 31.19], [5.59, 14.82, 30.06]], "largest_force_eV_per_A": 0.074}, "notes_on_the_results": {"warnings": ["The joined cell has rearranged, moving an atom of O in SrTa₂O₆ by 2.0 Å, and another search could end elsewhere."]}, "run_times": ["structure search with the learned potential PET-MAD and D3 (240 atoms): 690 s on 16 vCPUs (AMD EPYC).", "r²SCAN+rVV10 potentials and edges of a bulk crystal in our DFT code (36 atoms): 10 s on 16 vCPUs (AMD EPYC).", "HSE06 band edges of a bulk crystal in our DFT code (36 atoms): 20 s on 60 vCPUs (AMD EPYC).", "r²SCAN+rVV10 relaxation of a slab in our DFT code, 5 runs (96 to 240 atoms): 117 to 3,187 s each on 16 vCPUs (AMD EPYC, Intel Xeon).", "r²SCAN+rVV10 single point of a slab in our DFT code, 2 runs (240 atoms): 240 to 339 s each on 60 vCPUs (Intel Xeon).", "r²SCAN+rVV10 single point of a slab in our DFT code, 3 runs (96 to 144 atoms): 70 to 87 s each on 16 vCPUs (AMD EPYC, Intel Xeon)."]}